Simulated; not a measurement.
{"reaction": "Ga(C2H5)3 + CH3SH → Ga(C2H5)2(CH3S) + C2H6", "what": "Protolysis in the gas: the CH3S of CH3SH takes the place of C2H5 on Ga, and that leaves with its H.", "about": "One reaction of two uncharged molecules in the gas. The first is a precursor for atomic layer or chemical vapour deposition, a fragment of one or the product of its earlier exchanges, and the other a co-reactant, etchant, by-product or radical that it may meet. Such reactions run where doses overlap, and are only analogues of those on a surface. The reaction was listed by rule, so the same pair may react faster in another way, and its molecules may never have been made. Each is taken as a monomer, though some, such as BH3 and many of Al's, dimerise. Formulas show which atoms are joined, and no multiple bonds.", "method": {"program": "PySCF 2.15.1, in Gaussian basis sets with density fitting. Elements beyond Kr have scalar-relativistic core potentials, and lighter ones no relativity.", "search": "The learned potential OrbMol-v2 searched each molecule's shapes, conformers and spins. It sought the path from random guesses with the bonds half made, and by drawing the free molecules together, and followed each saddle down on both sides. Isomers of one complex are taken to interconvert freely.", "structures": "The lowest few forms of each molecule and the lowest path's saddles were relaxed in ωB97X-D3(BJ), in def2-TZVP with def2-SVP on C and H. So were that path's intermediates, and the reactants' complex and the deepest one where the potential binds them by over 34 kJ/mol, in one whole spin. That functional also gave the harmonic vibrations (by finite differences), the dipoles, the Mayer bond orders and the Hirshfeld charges, whose free atoms are spherical, spin-restricted Hartree–Fock ones.", "energies": "Single points on those structures in def2-TZVPD, with no counterpoise correction. ωB97M-V is the main method, and each molecule has the spin that is lowest in it. Open shells are unrestricted, and so is a singlet saddle, pair's complex or molecule with a partly filled d shell, where ωB97X-D3(BJ) finds that lower. Those states were tested for stability only in that functional, from which the others start. The d⁰ molecules of Cr, Ru and Os were tested too, unless a doubt says otherwise, but are taken as open shells only where all four functionals prefer that by 8 kJ/mol or more, since exact exchange favours it. Other singlet molecules are restricted and untested. r²SCAN has no exact exchange, and usually puts barriers too low. Spin–orbit coupling is left out, but for the levels of free O, OH and halogen atoms, which are from separate first-order PBE0 runs in our DFT code.", "CCSD(T)": "On restricted Hartree–Fock orbitals with a frozen core, in def2-TZVPP, plus MP2's change on going to def2-QZVPP. It isn't extrapolated to a complete basis. Transition metals' outer s and p shells, and the d shells of Ga to Br and In to I, are correlated in these valence bases with no counterpoise correction, which overbinds their saddles and complexes (by up to 26 kJ/mol, or 39%, in a few tests in MP2).", "thermal_terms": "Ideal gases at 1 bar, of rigid rotors with unscaled harmonic vibrations, each in one conformer. The entropy of modes under about 100 cm⁻¹ is damped by Grimme's formula. All the methods share these terms.", "rates": "Transition-state theory from the free reactants over each saddle, with Eckart's tunnelling. That is in series with their meeting, as hard spheres 5 Å across, and with the products' parting, by detailed balance with such a meeting (or for a single product, with its falling apart at kT/h). They're forward rates, in the limit of high pressure, with any complex in a steady state. An error of 10 kJ/mol changes one eightfold at 300 °C. The shared entropies' error can be tenfold too, and isn't in the spread."}, "known_errors": ["Against measurements on small molecules, ωB97M-V missed three of our five marks. Its reaction enthalpies are off by 7 kJ/mol on average (8%) in 27 cases with no transition metal, which passed, and by 20 (24%) in 14 with one, which missed. Its 16 rates of abstraction are off threefold on average, which passed. Its 12 other rates are off twentyfold, and their changes between like cases by 106%, which missed. The worst are its only two of transition metals: Ti(NMe2)4 with NH3 is ten million times too slow, for no known reason, and Fe(CO)4 with H2, which changes spin, 20,000 times too fast. Its 20 activation energies are off by 7 kJ/mol (42%), which missed. In that order CCSD(T), which lacks that Ti case, is off by 6%, 16%, elevenfold, eightfold and 21%. Four more cases have no calculated rate. Nearly all the rates are of silanes and germanes, and none is of Mo, W, Ru, Rh or Ir, nor of an exchange between centres, a silylation, an addition to an oxo or a transfer of O.", "In 47 random cases with a rate, most of them small, a separate search from other random starts gave one over ten times higher in 1 (2%), by 300,000 times, and over ten times lower in 2.", "DFT refines only the potential's lowest saddle for a stage, unless that fails. "], "molecules": {"Ga(C2H5)3": {"spin": "singlet", "reacting_bonds": ["Ga–C 1.98 Å, order 1.01"], "charges_e": ["Ga +0.50"], "dipole_D": 0.0, "symmetry_number": 3}, "CH3SH": {"spin": "singlet", "reacting_bonds": ["H–S 1.34 Å, order 0.98"], "dipole_D": 1.59, "symmetry_number": 1}, "Ga(C2H5)2(CH3S)": {"spin": "singlet", "reacting_bonds": ["Ga–S 2.20 Å, order 1.16"], "charges_e": ["Ga +0.45"], "dipole_D": 1.99, "symmetry_number": 1}, "C2H6": {"spin": "singlet", "reacting_bonds": ["H–C 1.10 Å, order 0.98"], "dipole_D": 0.0, "symmetry_number": 6}}, "reaction_enthalpy_at_298_K_kJ_mol": {"ωB97M-V": -114.3, "PW6B95-D3(BJ)": -121.5, "PBE0-D3(BJ)": -119.2, "r²SCAN-D4": -122.5, "CCSD(T)": -115.4, "range": "8.2 kJ/mol, 7% of their mean size", "signs": "agree"}, "of_which_zero_point_kJ_mol": 9.8, "reaction_entropy_at_298_K_J_mol_K": -13.0, "ωB97M-V_reaction_free_energy_at_1_bar_kJ_mol": {"100 °C": -109.3, "200 °C": -107.8, "300 °C": -106.1, "400 °C": -104.3}, "paths": [{"whole_spin": "singlet", "tries": 208, "path": "The lowest found. A lower one may exist.", "stages": [{"saddle_between": "the reactants' complex and the products' complex, by descents on the potential, whose saddle is like this one", "imaginary_mode_cm-1": "1244i", "enthalpy_over_the_free_reactants_at_298_K_kJ_mol": {"ωB97M-V": 37.7, "PW6B95-D3(BJ)": 29.3, "PBE0-D3(BJ)": 17.1, "r²SCAN-D4": 10.3, "range": "27.4 kJ/mol, 116% of their mean size", "signs": "agree"}, "of_which_zero_point_kJ_mol": 2.0, "entropy_at_298_K_J_mol_K": -178.7, "parting": ["Ga–C 2.17 Å, order 0.63", "H–S 1.59 Å, order 0.55"], "forming": ["Ga–S 2.45 Å, order 0.53", "H–C 1.54 Å, order 0.27"], "other_bonds_between_the_two": ["Ga–H 1.85 Å, order 0.13"], "charge_on_the_first_reactants_atoms_e": -0.01, "structure_Å": "Ga 0.00 0.00 0.00; C 0.58 -2.05 0.38; H -0.15 -2.82 0.69; H 0.65 -2.18 -0.72; C 1.95 -2.29 1.02; H 1.91 -2.13 2.11; H 2.32 -3.32 0.86; H 2.71 -1.61 0.62; C -1.53 0.10 -1.24; H -2.24 -0.71 -1.03; H -1.16 -0.08 -2.26; C -2.23 1.47 -1.16; H -3.09 1.54 -1.85; H -1.54 2.29 -1.42; H -2.60 1.68 -0.15; C 1.61 1.14 0.05; H 1.36 2.09 -0.45; H 2.38 0.66 -0.58; C 2.15 1.42 1.46; H 1.41 1.94 2.08; H 2.41 0.48 1.98; H 3.06 2.04 1.43; C -2.50 -0.81 1.96; H -2.94 -1.15 2.90; H -3.16 -0.07 1.49; H -2.40 -1.67 1.29; S -0.87 -0.08 2.29; H -0.09 -1.16 1.44"}], "lowest_complexes_found": [{"what": "the reactants' complex", "enthalpy_over_the_free_reactants_at_298_K_kJ_mol": {"ωB97M-V": -45.9, "PW6B95-D3(BJ)": -45.7, "PBE0-D3(BJ)": -48.8, "r²SCAN-D4": -49.1, "range": "3.4 kJ/mol, 7% of their mean size", "signs": "agree"}, "entropy_at_298_K_J_mol_K": -165.6, "parting": ["Ga–C 2.00 Å, order 0.99", "H–S 1.34 Å, order 0.95"], "forming": ["Ga–S 2.58 Å, order 0.36", "H–C 3.24 Å, order 0.00"], "charge_on_the_first_reactants_atoms_e": -0.25}]}], "rates": {"°C": [100, 200, 300, 400], "log10_rate_constant_cm3_per_molecule_and_s": {"ωB97M-V": [-20.5, -19.4, -18.6, -18.0], "PW6B95-D3(BJ)": [-19.4, -18.5, -17.8, -17.3], "PBE0-D3(BJ)": [-17.7, -17.1, -16.7, -16.4], "r²SCAN-D4": [-16.8, -16.4, -16.1, -15.9], "range": [3.7, 3.0, 2.5, 2.1]}, "ωB97M-V_log10_chance_per_collision": [-11.1, -10.0, -9.2, -8.7], "ωB97M-V_limited_at_300_°C_by": "a saddle", "ωB97M-V_tunnelling_factor_at_the_highest_saddle": [2.9, 1.9, 1.5, 1.4]}, "run_times": ["search over shapes, conformers and spins, with the learned potential OrbMol-v2, 4 runs (6 to 22 atoms): 12 to 65 s each on 4 vCPUs (AMD EPYC, Intel Xeon).", "ωB97X-D3(BJ) relaxations and vibrations, and single points in four functionals, in PySCF, 2 runs (20 to 22 atoms): 920 to 1,123 s each on 8 vCPUs (AMD EPYC, Intel Xeon).", "ωB97X-D3(BJ) relaxations and vibrations, and single points in four functionals, in PySCF, 2 runs (6 to 8 atoms): 34 to 39 s each on 4 vCPUs (AMD EPYC).", "search for a reaction's path, with the learned potential OrbMol-v2, 2 runs (28 atoms): 1,127 to 1,728 s each on 16 vCPUs (AMD EPYC).", "ωB97X-D3(BJ) saddle search and vibrations, and single points in four functionals, in PySCF (28 atoms): 3,691 s on 8 vCPUs (Intel Xeon).", "ωB97X-D3(BJ) relaxation of a complex, its vibrations, and single points in four functionals, in PySCF (28 atoms): 2,417 s on 8 vCPUs (Intel Xeon).", "CCSD(T) in a triple-zeta basis, and MP2 in that and a quadruple-zeta one, in PySCF, 2 runs (20 to 22 atoms): 3,295 to 4,328 s each on 32 vCPUs (AMD EPYC).", "CCSD(T) in a triple-zeta basis, and MP2 in that and a quadruple-zeta one, in PySCF, 2 runs (6 to 8 atoms): 28 to 32 s each on 4 vCPUs (AMD EPYC, Intel Xeon)."]}